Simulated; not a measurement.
{"material": "P4mm BaTiO₃(110) on Pnma Sb₂S₃(100)", "family": "junctions of semiconductors and insulators", "design": {"substrate": "Sb2S3", "film": "BaTiO3", "fit": 1}, "method": "One abrupt interface between two stoichiometric slabs in vacuum, at 0 K, with the film strained to the substrate. Indices are on the axes of each space group's standard setting. Each crystal was relaxed beforehand in r²SCAN+rVV10 in VASP. The learned potential PET-MAD ranked its faces and endings, and with D3 chose the arrangement, and but for magnetic metals and some other magnets set the film's thinning and inner displacements and each slab's far face, which DFT holds as they are. r²SCAN+rVV10 in our DFT code (PAW, 480 eV, dipole correction) relaxed up to 6 Å on each side of the interface, and the same atoms of each slab alone, for up to three pairs of endings. The values are those of the pair with the highest work of separation less the cost of its two cuts, which is the potential's less what the bare slabs gain in DFT. Band edges are those of the unstrained bulk crystals in HSE06, plus any spin–orbit shift from r²SCAN in VASP, lined up by the atoms' potentials in each slab's middle, and followed to the interface along any field there.", "check_against_measurements": {"summary": "The valence offsets were compared with published measurements on 103 pairs, whatever face was measured, and the conduction offsets on 40, many of them derived from measured gaps. They were 0.91 and 0.93 eV off (root mean square). Half of the valence offsets were within 0.38 eV, but 19 missed by over 1 eV, and the worst by 3.9 eV. Sorted afterwards, those with a face that is said to be made neutral by a partly filled plane, or with a warning of a field, did no better than predicting no change, and those with a gap of over 6 eV were about 1.2 eV off. The work and the dipole are unchecked. About a fifth of the library was added after this comparison: most of its magnets, ordered alloys and semimetals, every crystal of over 24 atoms, and those with Pr, Nd or a noble gas.", "properties": {"valence offset": {"bar": "missed, with a mean error in a change of 0.92 eV, against a bar of 0.35 and 1.76 for predicting no change", "least_change_taken_as_resolved": "0.95 eV"}, "conduction offset": {"bar": "missed, with a mean error in a change of 0.70 eV, against a bar of 0.35 and 1.42 for predicting no change", "least_change_taken_as_resolved": "0.95 eV"}}}, "warnings": ["Nothing tests how far the two crystals would react in time, or whether this interface could be grown. Other faces, endings or oxygen contents can give very different values."], "caution": "Some of these results are doubtful; see the notes after them.", "substrate": {"formula": "Sb2S3", "space_group": "Pnma", "lattice_lengths_A": [11.443, 3.839, 11.22], "face": "(100)", "cells_in_the_ending": 1, "outer_planes_before_relaxing": "S, SbS at 0.8 Å, SbS at 1.9 Å, SbS at 2.8 Å", "on_the_relaxed_bare_face": "each element's outermost atom lies at a depth of 0.0 Å for S and 0.7 Å for Sb", "hse06_gap_eV": 1.78, "r2scan_rvv10_gap_without_spin_orbit_coupling_eV": 1.47, "spin_orbit_coupling_included": true, "bare_ionisation_energy_eV": 5.78, "bare_electron_affinity_eV": 4.0}, "film": {"formula": "BaTiO3", "space_group": "P4mm", "lattice_lengths_A": [3.976, 3.976, 4.038], "face": "(110)", "cells_in_the_ending": 1, "outer_planes_before_relaxing": "O, BaTiO at 1.4 Å, O₂ at 2.8 Å (the cut goes through a plane of O₂, and leaves it partly filled, with O)", "on_the_relaxed_bare_face": "each element's outermost atom lies at a depth of 0.0 Å for O, 1.1 Å for Ba and 1.2 Å for Ti", "note": "The lattice lengths are the unstrained crystal's, and the bare levels the strained film's.", "hse06_gap_eV": 3.28, "r2scan_rvv10_gap_without_spin_orbit_coupling_eV": 2.21, "spin_orbit_coupling_included": true, "bare_ionisation_energy_eV": 7.13, "bare_electron_affinity_eV": 3.84}, "fit": "2 cells of BaTiO₃(110) on 1 of Sb₂S₃(100), with [001] along [010], in 43.1 Å² and 110 atoms; the film is strained by −0.2% and −4.9% in the plane and +2.4% along its normal", "values": {"valence_offset_eV": -1.39, "conduction_offset_eV": 0.11, "work_of_separation_J_per_m2": 0.6, "shortest_distance_across_A": 2.89, "interface_dipole_eV": -0.04, "alignment": "between types I and II, as the two conduction edges are nearly level"}, "standard_errors": {}, "definitions": {"valence_offset_eV": "The film's valence edge less the substrate's.", "conduction_offset_eV": "The film's conduction edge less the substrate's.", "work_of_separation_J_per_m2": "The energy to part the interface into two relaxed slabs, with the film still strained.", "shortest_distance_across_A": "The shortest distance between an atom of the substrate and one of the film.", "interface_dipole_eV": "How far joining raises the film's levels against the substrate's, from where a common vacuum level puts them."}, "search": ["the learned potential PET-MAD, with D3's dispersion, relaxed 32 placings, and has a work of separation of 0.64 J/m² for this one", "Sb₂S₃ ends, before relaxing and in one cell of its face, in S, SbS at 0.8 Å, SbS at 1.9 Å, SbS at 2.8 Å", "BaTiO₃ ends, before relaxing and in one cell of its face, in O, BaTiO at 1.4 Å, O₂ at 2.8 Å (the cut goes through a plane of O₂, and leaves it partly filled, with O)"], "other_endings": [], "bonding": "shortest distance across 2.89 Å (O–Sb, the film's atom first); contacts within 1.17 times their covalent radii and 0.7 Å of both atoms' shortest: Ti–S 2.3 per nm² at 3.01 Å, Ba–S 7.0 per nm² at 3.40 Å", "structure": {"cell_A": [[3.839, 0.0, 0.0], [0.0, 11.22, 0.0], [0.0, 0.0, 56.0]], "symbols": "S Sb S S Sb Sb S S Sb S S Sb S S Sb Sb S S Sb S S Sb S S Sb Sb S S Sb S S Sb S S Sb Sb S S Sb S O Ba Ti O O O Ba Ti O O O Ba Ti O O O Ba Ti O O O Ba Ti O O O Ba Ti O O O Ba Ti O O O Ba Ti O O O Ba Ti O O O Ba Ti O O O Ba Ti O O O Ba Ti O O O Ba Ti O O O Ba Ti O O", "substrate_atoms": 40, "positions_from_the_learned_potential_A": [[0.95, 2.08, 6.59], [2.87, 0.43, 7.28], [2.87, 4.95, 7.33], [0.96, 9.77, 8.4], [0.95, 3.83, 8.52], [2.87, 7.6, 9.26], [2.87, 1.31, 9.55], [0.95, 6.25, 10.3], [0.95, 10.8, 10.64], [2.87, 9.02, 11.32], [0.96, 3.47, 12.32], [2.88, 5.22, 12.97], [2.88, 0.68, 13.24], [0.96, 6.98, 14.09], [0.96, 1.95, 14.34], [2.88, 9.27, 14.99], [2.88, 4.24, 15.24], [0.96, 10.54, 16.08], [0.96, 6.0, 16.36], [2.88, 7.75, 17.01], [0.96, 2.14, 18.04], [2.88, 0.39, 18.69], [2.88, 4.93, 18.96], [0.96, 9.85, 19.81], [0.96, 3.66, 20.06], [2.88, 7.56, 20.71], [2.88, 1.37, 20.96], [0.96, 6.29, 21.81], [0.96, 10.83, 22.08], [2.88, 9.08, 22.73], [0.97, 3.43, 23.75], [2.9, 5.27, 24.44], [2.9, 0.68, 24.76], [0.97, 6.9, 25.54], [0.97, 2.13, 25.83], [2.89, 9.68, 26.25], [2.89, 4.14, 26.66], [0.97, 10.58, 27.58], [0.96, 6.05, 27.87], [2.89, 7.73, 28.42], [2.9, 10.67, 49.41], [0.97, 9.26, 48.35], [2.89, 0.65, 48.15], [0.98, 1.04, 48.27], [2.9, 2.37, 46.8], [2.89, 10.7, 46.74], [0.97, 0.87, 45.31], [2.89, 9.25, 45.35], [0.98, 9.28, 45.34], [2.9, 10.67, 43.95], [2.9, 2.25, 43.87], [0.97, 9.35, 42.47], [2.87, 1.0, 42.47], [0.98, 0.84, 42.47], [2.9, 2.26, 41.07], [2.9, 10.67, 41.0], [0.97, 0.93, 39.6], [2.87, 9.42, 39.6], [0.98, 9.25, 39.59], [2.9, 10.67, 38.19], [2.9, 2.25, 38.12], [0.97, 9.35, 36.72], [2.87, 1.0, 36.72], [0.98, 0.84, 36.72], [2.89, 2.31, 35.3], [2.9, 10.72, 35.29], [0.97, 0.88, 33.9], [2.88, 9.27, 33.82], [0.98, 9.31, 33.87], [2.89, 10.73, 32.48], [2.89, 2.41, 32.43], [0.97, 9.29, 30.71], [2.89, 0.71, 31.11], [0.97, 1.09, 31.0], [2.89, 10.82, 29.78], [2.9, 5.06, 49.41], [0.97, 3.65, 48.35], [2.89, 6.26, 48.15], [0.98, 6.65, 48.27], [2.9, 7.98, 46.8], [2.89, 5.09, 46.74], [0.97, 6.48, 45.31], [2.89, 3.64, 45.35], [0.98, 3.67, 45.34], [2.9, 5.06, 43.95], [2.9, 7.86, 43.87], [0.97, 3.74, 42.47], [2.87, 6.61, 42.47], [0.98, 6.45, 42.47], [2.9, 7.87, 41.07], [2.9, 5.06, 41.0], [0.97, 6.54, 39.6], [2.87, 3.81, 39.6], [0.98, 3.64, 39.59], [2.9, 5.06, 38.19], [2.9, 7.86, 38.12], [0.97, 3.74, 36.72], [2.87, 6.61, 36.72], [0.98, 6.45, 36.72], [2.9, 7.89, 35.29], [2.9, 5.1, 35.28], [0.97, 6.52, 33.86], [2.89, 3.69, 33.88], [0.98, 3.73, 33.85], [2.89, 5.16, 32.45], [2.89, 8.0, 32.38], [0.97, 3.66, 30.97], [2.89, 6.31, 31.01], [0.97, 6.62, 30.91], [2.89, 5.0, 29.79]], "relaxed_positions_A": [[0.95, 2.08, 6.59], [2.87, 0.43, 7.28], [2.87, 4.95, 7.33], [0.96, 9.77, 8.4], [0.95, 3.83, 8.52], [2.87, 7.6, 9.26], [2.87, 1.31, 9.55], [0.95, 6.25, 10.3], [0.95, 10.8, 10.64], [2.87, 9.02, 11.32], [0.96, 3.47, 12.32], [2.88, 5.22, 12.97], [2.88, 0.68, 13.24], [0.96, 6.98, 14.09], [0.96, 1.95, 14.34], [2.88, 9.27, 14.99], [2.88, 4.24, 15.24], [0.96, 10.54, 16.08], [0.96, 6.0, 16.36], [2.88, 7.75, 17.01], [0.96, 2.14, 18.04], [2.88, 0.39, 18.69], [2.88, 4.93, 18.96], [0.96, 9.85, 19.81], [0.96, 3.66, 20.06], [2.88, 7.56, 20.71], [2.88, 1.37, 20.96], [0.96, 6.29, 21.81], [0.96, 10.83, 22.08], [2.88, 9.08, 22.73], [0.97, 3.45, 23.74], [2.89, 5.28, 24.42], [2.89, 0.64, 24.72], [0.97, 6.92, 25.52], [0.97, 2.01, 25.75], [2.89, 9.49, 26.38], [2.89, 4.21, 26.65], [0.97, 10.57, 27.57], [0.96, 5.98, 27.83], [2.89, 7.75, 28.4], [2.89, 10.68, 49.44], [0.97, 9.26, 48.38], [2.89, 0.65, 48.17], [0.98, 1.05, 48.3], [2.9, 2.37, 46.82], [2.89, 10.71, 46.77], [0.97, 0.87, 45.34], [2.88, 9.26, 45.38], [0.98, 9.28, 45.37], [2.9, 10.68, 43.98], [2.89, 2.26, 43.9], [0.97, 9.35, 42.5], [2.87, 1.01, 42.5], [0.98, 0.85, 42.5], [2.9, 2.26, 41.1], [2.89, 10.68, 41.02], [0.97, 0.94, 39.62], [2.87, 9.43, 39.62], [0.98, 9.26, 39.62], [2.9, 10.68, 38.22], [2.89, 2.26, 38.14], [0.97, 9.35, 36.74], [2.87, 1.01, 36.74], [0.98, 0.85, 36.74], [2.89, 2.32, 35.32], [2.89, 10.72, 35.3], [0.97, 0.9, 33.91], [2.89, 9.3, 33.84], [0.97, 9.32, 33.89], [2.89, 10.75, 32.5], [2.89, 2.43, 32.46], [0.97, 9.32, 30.73], [2.89, 0.74, 31.13], [0.97, 1.11, 31.02], [2.89, 10.83, 29.82], [2.89, 5.07, 49.44], [0.97, 3.65, 48.38], [2.89, 6.26, 48.17], [0.98, 6.66, 48.3], [2.9, 7.98, 46.82], [2.89, 5.1, 46.77], [0.97, 6.48, 45.34], [2.88, 3.65, 45.38], [0.98, 3.67, 45.37], [2.9, 5.07, 43.98], [2.89, 7.87, 43.9], [0.97, 3.74, 42.5], [2.87, 6.62, 42.5], [0.98, 6.46, 42.5], [2.9, 7.87, 41.1], [2.89, 5.07, 41.02], [0.97, 6.55, 39.62], [2.87, 3.82, 39.62], [0.98, 3.65, 39.62], [2.9, 5.07, 38.22], [2.89, 7.87, 38.14], [0.97, 3.74, 36.74], [2.87, 6.62, 36.74], [0.98, 6.46, 36.74], [2.89, 7.91, 35.32], [2.89, 5.11, 35.3], [0.97, 6.54, 33.89], [2.89, 3.7, 33.91], [0.97, 3.74, 33.88], [2.89, 5.17, 32.48], [2.89, 8.02, 32.4], [0.97, 3.69, 31.0], [2.89, 6.34, 31.06], [0.97, 6.64, 30.95], [2.89, 5.06, 29.8]], "largest_force_eV_per_A": 0.053}, "notes_on_the_results": {"warnings": ["In the slab of BaTiO₃, the elements' potentials have shifted from the bulk's by amounts that differ by 0.29 eV, and their mean places its edges.", "BaTiO₃'s bare levels, and so the dipole, are those of its partly filled plane, and may be far from a real surface's. So may the line-up, where the crystals hardly bond."]}, "run_times": ["structure search with the learned potential PET-MAD and D3 (110 atoms): 364 s on 16 vCPUs (AMD EPYC).", "r²SCAN+rVV10 potentials and edges of a bulk crystal in our DFT code, 2 runs (5 to 20 atoms): 6 to 7 s each on 16 vCPUs (AMD EPYC, Intel Xeon).", "HSE06 band edges of a bulk crystal in our DFT code, 2 runs (5 to 20 atoms): 14 to 18 s each on 16 vCPUs (AMD EPYC, Intel Xeon).", "r²SCAN+rVV10 relaxation of a slab in our DFT code, 3 runs (40 to 110 atoms): 46 to 355 s each on 16 vCPUs (AMD EPYC).", "r²SCAN+rVV10 single point of a slab in our DFT code, 3 runs (40 to 110 atoms): 16 to 118 s each on 16 vCPUs (AMD EPYC)."]}